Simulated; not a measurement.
{"formula": "Ta2Nb5Ni6", "space_group": "R-3m", "property": "orbital make-up of the electronic states", "method": {"name": "r²SCAN, with Löwdin's projections of the states", "program": "our DFT code", "known_error": "In our tests on 61 crystals, our DFT code and VASP agreed within 0.05 eV on a centre and 1 point on a share nine times in ten, but another choice of orbitals often changes a share by 10 to 60% of itself, and typically moves a centre by 0.1 eV, or by 0.3 for an early metal's d and 0.7 for a metal's p."}, "notes": ["Our DFT code projects the states on free atoms' orbitals, made orthogonal by Löwdin's method, and our own script averages over energy, so counts and shares are approximate.", "A shell's centre is the mean energy of the middle 80% of its filled states, over all its element's atoms, and its marks are the means around their 10% and 90% points. Its count includes its share of the bonds, so a formally empty shell has one too.", "Energies are from the Fermi level, and states are counted down to −12 eV, or −17 for Ta 5d and Nb 4d. A shell may have gaps between its marks, so its centre is a mean and needn't be a level. Weight in a distant band can pull a mark far out, and the centre too.", "Densities of states are of both spins, and are converged to about 5%, except beside narrow peaks and in dips. Those at the Fermi level are averaged over about 0.1 eV, so beside a steep edge they take in its tail.", "The rest of the states lies in shells that aren't named, such as most elements' outer s, or in no orbital, as between the atoms. Most metals' empty p shells aren't projected on, so their neighbours' counts and shares take in part of that weight.", "These states are calculated without spin–orbit coupling, which would split Ta 5d."], "values": {"filled_shells": {"Ta 5d": {"electrons_per_atom": 4.0, "centre_eV": -2.37, "lower_mark_eV": -4.6, "upper_mark_eV": -0.4}, "Nb 4d": {"electrons_per_atom": 4.3, "centre_eV": -2.35, "lower_mark_eV": -4.6, "upper_mark_eV": -0.4}, "Ni 3d": {"electrons_per_atom": 8.7, "centre_eV": -2.42, "lower_mark_eV": -3.9, "upper_mark_eV": -1.0}}, "states_at_the_fermi_level_per_eV_per_atom": 1.02, "mean_states_per_eV_per_atom_in_ranges_from_the_fermi_level": {"−1.5 to 0 eV": 1.15, "−0.3 to 0 eV": 1.13, "0 to 0.3 eV": 0.88, "0 to 1.5 eV": 0.79}, "shares_at_the_fermi_level_percent": {"Nb 4d": 39, "Ni 3d": 37, "Ta 5d": 15, "the rest": 9}, "states_at_the_fermi_level_per_eV_per_atom_of_its_element": {"Ta 5d": 1.0, "Nb 4d": 1.03, "Ni 3d": 0.81}}, "structure": {"cell": {"a": 4.909, "c": 26.686}, "sites": [["Ta", "6c", 0, 0, 0.1644], ["Nb", "3a", 0, 0, 0], ["Nb", "6c", 0, 0, 0.3466], ["Nb", "6c", 0, 0, 0.4517], ["Ni", "18h", 0.1638, 0.8362, 0.7455]], "relaxed_in": "r²SCAN", "starting_structure": "a guess, made by putting other elements into another crystal's structure, and relaxing or resizing it with learned potentials"}, "ground_state": {"method": "r²SCAN", "program": "our DFT code", "energy_above_hull_meV_per_atom": 7, "magnetic_order": "none"}, "notes_on_the_results": {"notes": ["Within 1.5 eV of the Fermi level the density of states, per eV and atom and averaged over about 0.1 eV, is highest (2.20) at the lower end of that range. Within 1.5 eV of the Fermi level it is lowest (0.53) at +1.30 eV."]}, "run_times": {"this_property": ["Our DFT code, r²SCAN single point with density of states (13 atoms, 9×9×9 k-mesh, 16×16×16 k-mesh for the density of states): 47 s on 16 vCPUs (AMD EPYC)."]}}